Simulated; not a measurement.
{"formula": "Sn(SO3)2", "space_group": "P2_1/c", "property": "band gap", "method": {"name": "HSE06, without phonons or spin–orbit coupling, but for the values that name the coupling", "program": "dft"}, "notes": ["HSE06's band edges were sought on its k-mesh, at points where the ground state's bands lie at or near their edges, and where its own levels pointed to a narrower gap. So a place that symmetry doesn't fix is usually taken from those bands, and is only rough.", "The change that spin–orbit coupling makes to the gap is from HSE06 made self-consistent with it.", "Coordinates of k are in the reciprocal axes of the conventional cell."], "structure": {"cell": {"a": 4.734, "b": 8.421, "c": 7.083, "beta": 114}, "sites": [["Sn", "2a", 0, 0, 0], ["S", "4e", 0.3432, 0.1589, 0.7092], ["O", "4e", 0.0859, 0.0769, 0.7522], ["O", "4e", 0.2746, 0.1619, 0.2107], ["O", "4e", 0.3693, 0.6511, 0.581]], "relaxed_in": "r²SCAN", "starting_structure": "a guess, made by putting other elements into another crystal's structure, and relaxing or resizing it with learned potentials"}, "values": {"band_gap_eV": 4.38, "gap_type": "indirect", "valence_top_at": "Γ", "conduction_bottom_at": "near k = (0.29, 0, −0.61)", "least_direct_gap_eV": 4.66, "least_direct_gap_at": "near k = (0.15, 0, −0.29)", "band_gap_with_spin_orbit_eV": 4.38, "least_direct_gap_with_spin_orbit_eV": 4.66}, "ground_state": {"method": "r²SCAN", "program": "dft", "energy_above_hull_meV_per_atom": 53, "band_gap_eV": 3.39, "band_gap_with_spin_orbit_eV": 3.39, "magnetic_order": "none"}, "notes_on_the_results": {"on_the_method": {"known_error": "In our tests on crystals other than halides to which it gave 4 to 6 eV, HSE06 missed 14 measured band gaps by 0.4 eV on average, nearly always too narrow, and 28 edges of absorption by as much, either way."}}, "run_times": {"this_property": ["HSE06 single point with band energies, 2 runs (18 atoms): 19 s (20 k-points, bands at 2 k-points) and 24 s (24 k-points, bands at 6 k-points) on 16 vCPUs (AMD EPYC).", "HSE06+SOC single point with band energies (18 atoms, 20 k-points, bands at 2 k-points): 1.7 min on 16 vCPUs (AMD EPYC).", "Together these used 39 vCPU-minutes."]}}